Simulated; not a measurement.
{"formula": "IrGe2", "space_group": "I4/mcm", "property": "orbital make-up of the electronic states", "method": {"name": "r²SCAN, with Löwdin's projections of the states", "program": "our DFT code", "known_error": "In our tests on 61 crystals, our DFT code and VASP agreed within 0.05 eV on a centre and 1 point on a share nine times in ten, but another choice of orbitals often changes a share by 10 to 60% of itself, and typically moves a centre by 0.1 eV, or by 0.3 for an early metal's d and 0.7 for a metal's p."}, "notes": ["Our DFT code projects the states on free atoms' orbitals, made orthogonal by Löwdin's method, and our own script averages over energy, so counts and shares are approximate.", "A shell's centre is the mean energy of the middle 80% of its filled states, over all its element's atoms, and its marks are the means around their 10% and 90% points. Its count includes its share of the bonds, so a formally empty shell has one too.", "Energies are from the Fermi level, and states are counted down to −12 eV, or −17 for Ge 4s and Ge 4p. A shell may have gaps between its marks, so its centre is a mean and needn't be a level. Weight in a distant band can pull a mark far out, and the centre too.", "Densities of states are of both spins, and are converged to about 5%, except beside narrow peaks and in dips. Those at the Fermi level are averaged over about 0.1 eV, so beside a steep edge they take in its tail.", "The rest of the states lies in shells that aren't named, such as most elements' outer s, or in no orbital, as between the atoms. Most metals' empty p shells aren't projected on, so their neighbours' counts and shares take in part of that weight.", "These states are calculated without spin–orbit coupling, which would split Ir 5d."], "values": {"filled_shells": {"Ir 5d": {"electrons_per_atom": 8.0, "centre_eV": -3.61, "lower_mark_eV": -6.7, "upper_mark_eV": -1.3}, "Ge 4s": {"electrons_per_atom": 1.5, "centre_eV": -8.95, "lower_mark_eV": -12.2, "upper_mark_eV": -3.0}, "Ge 4p": {"electrons_per_atom": 2.6, "centre_eV": -4.52, "lower_mark_eV": -9.9, "upper_mark_eV": -1.1}}, "states_at_the_fermi_level_per_eV_per_atom": 0.29, "mean_states_per_eV_per_atom_in_ranges_from_the_fermi_level": {"−1.5 to 0 eV": 0.43, "−0.3 to 0 eV": 0.34, "0 to 0.3 eV": 0.31, "0 to 1.5 eV": 0.32}, "shares_at_the_fermi_level_percent": {"Ge 4p": 42, "Ir 5d": 39, "Ge 4s": 12, "the rest": 6}, "states_at_the_fermi_level_per_eV_per_atom_of_its_element": {"Ir 5d": 0.35, "Ge 4s": 0.054, "Ge 4p": 0.19}}, "structure": {"cell": {"a": 5.865, "c": 5.543}, "sites": [["Ir", "4a", 0, 0, 0.25], ["Ge", "8h", 0.1509, 0.6509, 0]], "relaxed_in": "r²SCAN", "starting_structure": "a guess, made by putting other elements into a known structure and scaling its cell"}, "ground_state": {"method": "r²SCAN", "program": "our DFT code", "energy_above_hull_meV_per_atom": 152, "magnetic_order": "none"}, "notes_on_the_results": {"notes": ["Within 1.5 eV of the Fermi level the density of states, per eV and atom and averaged over about 0.1 eV, is highest (0.67) at the lower end of that range. Within 1.5 eV of the Fermi level it is lowest (0.23) at +0.70 eV.", "The remaining notes are on the crystal's structure and ground state.", "Another structure of this formula, one built by analogy in space group Cmce, lies 110 meV per atom below the crystal."]}, "run_times": {"this_property": ["Our DFT code, r²SCAN single point with density of states (6 atoms, 9×9×9 k-mesh, 16×16×16 k-mesh for the density of states): 21 s on 4 vCPUs (AMD EPYC)."]}}